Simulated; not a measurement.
{"film": "amorphous In–Hf oxide (In:Hf = 5:1)", "defect": "an oxygen vacancy", "series": "Oxygen vacancies in amorphous In–Hf oxide (In:Hf = 5:1), from site to site", "method": "Plane-wave PAW DFT in our DFT code, at the one k-point (¼, ¼, ¼) and at the film's own fixed lattice. r²SCAN found the structures, with the middle of a smooth cutoff at 330 eV in the searches and then at 540 eV. HSE06, DD-PBE0 and HISS are single points at those structures, at 510 eV. DD-PBE0 has 1/ε∞ = 0.243 of exact exchange, by the film's calculated ε∞, and HISS is a double range-separated hybrid. An even number of electrons was relaxed without spin, and then tested for a lower magnetic state in r²SCAN, but in the hybrids only at saddles with a narrow gap. \"HSE06, relaxed\" is no single point, but has each structure converged again in HSE06. At each charge DFT relaxed starting structures about the site, and for a full shell that stayed there a learned potential proposed more. The lowest form at the site was taken, which needn't be the lowest in the cell. Where hops were searched, it then settled, step by step, into any lower minimum that it reaches with its electrons kept, either over less than 0.2 eV or, if that minimum is no hop away, by a way no higher than its lowest hop. Values are for the settled form unless they say otherwise. A vacancy lies at that O site of the perfect film which is left over when all O are matched to those by the least movement, so it can move while trapped electrons stay on some of the same metals. An ionised one often settles at another site, and its main level then includes that move. Annealing, which wasn't done, would let an ionised one find lower sites and the glass close up further about it, and so raise its levels. Where no other start held two electrons, some moved metals or an O by 1 to 3 Å to make room for them, and how fast such a form arises is unknown. A hop moves an O or H by over 1.5 Å to another site, or changes what an H is bonded to. It keeps any trapped electrons at every minimum and saddle on its way, and in r²SCAN has a barrier back of at least 0.15 eV. Its barrier is r²SCAN's highest saddle over the start, with no zero-point energy or correction for images. Where it has several, those within 0.1 eV of that one were tested too, and some lower ones, as where its prefactor is large. Its rate adds the waiting time over any of them that lengthens the wait by a quarter or more in some method. An untested one may still be the slowest. A rate is along that one way, and counts no time in any minimum but the start. A hop's end may fall further. A single hop may be undone, so these aren't the activation energies of diffusion. Climbing-image nudged elastic bands (NEBs) ran towards the likeliest neighbouring minima. A saddle was sought at each hump, and any that converged was relaxed down both sides, until saddles, or NEBs with no hump, joined the two ends, or a few rounds had run. The lowest hops found are given, with each sort of end in turn. Rates are from harmonic transition-state theory with quantum modes and no thermal expansion, times Skodje and Truhlar's tunnelling factor for a parabolic barrier. A prefactor is one saddle's rate divided by exp(−barrier/kT), so it includes the zero-point energy, which the barrier leaves out. Every method's rate has r²SCAN's prefactor, in which any other mode within 15 cm⁻¹ of zero counts as 15. The modes are the whole cell's, at the lower cutoff. Structures and charges are r²SCAN's. A metal counts as bonded to O and to H within 2.65 and 2.45 Å for In and 2.75 and 2.45 Å for Hf. A bond to O is broken or made if it passes that by 0.15 Å on both sides. Coordinates are in Å from the O, the vacant site, the H or the middle of two H.", "film's_making": "The film is modelled by 6 cubic and periodic cells of 155 atoms, with no surface and no hydrogen of their own. They're fully oxidised (In at +3, Hf at +4), so no cation dopes them, and they have no carriers. A learned potential cooled each from a melt, at 30 K/ps from 1,900 to 700 K, at no pressure. Its cations began mixed at random, and cells so small can't show whether they would separate. 5 more of this film's cells were dropped for beginning to crystallise. r²SCAN relaxed the cells to zero pressure, though a cube keeps a shear stress, mostly of 1 to 2 GPa, and aged them: it put a vacancy (neutral, and +2) or a proton at each O, or a hydride beside each metal atom, relaxed, undid that and relaxed again, and kept forms that were over 0.04 eV lower with no O–O or metal–metal bond. A wider search can still find lower ones. A sputtered or ALD film isn't made so, and its structure may differ.", "known_errors": "A random sample of defects was repeated, across some tens of amorphous oxides of In or Sn with various other cations. At the same structures, 55 r²SCAN barriers differed in VASP by 0.04 eV (root mean square; 5% of their mean). Against the RPA at the same structures, 227 barriers differed by 14% of their mean in r²SCAN, 8% in HSE06, 7% in DD-PBE0 and 18% in HISS (root mean squares). On average r²SCAN's were 7% lower, and HISS's 7% higher. The following tests are of the same methods in amorphous In–Ga–Zn oxides, and not in this film. At 34 sites r²SCAN's search was repeated with twice the effort and another seed. Of their 50 lowest barriers, 37 stayed within 0.05 eV. The rest moved by a median of 24%, and three several-fold, mostly as the defect began in another form. At the full cutoff and with opposite finite differences, 12 hops' r²SCAN prefactors moved by 0.08 of a decade (root mean square; 20%), but the harmonic approximation itself wasn't tested. Converged again in cells eight times as large, in r²SCAN at the lower cutoff, 61 barriers moved by 0.10 eV (root mean square; 12% of their mean), and most where the defect rearranges the film widely. Nine more had saddles whose filled level lay over r²SCAN's conduction edge or within 0.3 eV of it, and at least four of those ionised. Even with their electrons kept at the defect, the nine fell by 25% on average (17% in HSE06 at those structures), and two by over 75%. ", "lab_check": "Nothing that this method gives for defects in this film has been checked against measurements. Against six measured amorphous oxides with Sn or Mg, HSE06's gaps were on average 31% too narrow, and HISS's and DD-PBE0's 12 and 15% off (root mean squares). What follows is of the same method in oxides of In, Ga and Zn alone. We found no measured barrier or rate that is known to be this defect's, so these values are unchecked. Models of films' anneals and transistors' drift that were built on like calculations have missed their tests against measurements.", "cell": {"atoms": "In50 Hf10 O95", "side_Å": 12.62, "film's_density_g/cm³": 7.47}, "site": "cell 2, site 144 (In4), an O that was chosen at random, apart from its cell's others", "charges": [{"charge": "+2", "start": {"vacant_O_site_in_the_perfect_film": {"its_metals_(and_how_many_O_each_has)": "In at 2.11 Å (6 O), In at 2.21 Å (5 O), In at 2.21 Å (6 O), In at 2.36 Å (6 O)", "Bader_charge_e": -1.29, "electron's_potential_energy_over_the_mean_at_O_eV": -0.01}}, "search": "13 relaxations at neighbouring places, 45 NEBs and 46 saddles", "hops": [{"hop": "the vacancy moves", "saddles_on_the_way": 1, "at_the_highest": "a rearrangement on the way", "film's_change": {"furthest_move": "O by 2.05 Å", "move_over_0.5_Å": "7 O", "bonds_broken": "8 In–O and 1 Hf–O", "bonds_made": "5 In–O"}, "saddle": {"its_unstable_mode_moves_most": "O", "moving_O's_metals": "In at 2.10 Å (6 O), In at 2.12 Å (5 O), In at 2.15 Å (6 O), In at 2.63 Å (6 O)", "atoms_within_3.5_Å_of_the_moving_O_xyz": "O 0.00 0.00 0.00; In -0.85 0.46 -1.86; In 0.65 -1.99 -0.32; In -0.19 0.15 2.13; In 1.71 1.94 0.48; O -0.12 -1.51 -2.27; O -0.31 2.26 1.55; O 1.87 0.53 2.05; O 0.48 -2.17 1.77; O -2.67 0.98 -0.74; O 2.81 0.74 -0.75; O -2.34 0.15 1.90; O 0.98 0.88 -2.88; Hf -3.25 -0.81 0.32; In -2.14 2.63 0.57", "imaginary_wavenumber_cm⁻¹": 48}, "end": {"metals_about_the_emptied_site": "In3Hf"}, "end_over_the_start_eV": {"r²SCAN": -0.62, "HSE06": -0.66, "DD-PBE0": -0.65, "HISS": -0.78, "HSE06, relaxed": -0.68}, "barrier_eV": {"r²SCAN": 0.25, "HSE06": 0.18, "DD-PBE0": 0.19, "HISS": 0.09, "HSE06, relaxed": 0.16}, "barrier's_range_across_methods": {"eV": 0.15, "percent_of_their_mean": 88}, "zero-point_change_eV": 0.02, "rates": {"100 °C": {"prefactor_THz": 1.2, "log10_of_the_rate_per_second": {"r²SCAN": 8.8, "HSE06": 9.7, "DD-PBE0": 9.5, "HISS": 10.8, "HSE06, relaxed": 9.9}, "range_in_decades": 2.1}, "250 °C": {"prefactor_THz": 1.3, "log10_of_the_rate_per_second": {"r²SCAN": 9.8, "HSE06": 10.4, "DD-PBE0": 10.3, "HISS": 11.2, "HSE06, relaxed": 10.6}, "range_in_decades": 1.5}, "400 °C": {"prefactor_THz": 1.4, "log10_of_the_rate_per_second": {"r²SCAN": 10.3, "HSE06": 10.8, "DD-PBE0": 10.7, "HSE06, relaxed": 10.9}, "range_in_decades": 0.6}}, "notes": ["No rate is given where the highest saddle counted, with its zero-point energy, is under 2kT, or where it would pass kT/h, as the theory then fails."]}, {"hop": "the vacancy moves", "saddles_on_the_way": 2, "film's_change": {"furthest_move": "O by 2.25 Å", "move_over_0.5_Å": "8 O and 1 In", "bonds_broken": "8 In–O", "bonds_made": "5 In–O and 1 Hf–O"}, "saddle": {"its_unstable_mode_moves_most": "O", "moving_O's_metals": "In at 2.09 Å (6 O), In at 2.10 Å (5 O), In at 2.48 Å (6 O)", "atoms_within_3.5_Å_of_the_moving_O_xyz": "O 0.00 0.00 0.00; In -1.57 0.35 1.32; In -0.03 1.68 -1.26; In 2.45 0.29 0.27; In -0.55 -2.17 -1.45; O 1.90 0.89 -1.80; O 1.52 -1.92 1.34; O -1.54 2.41 0.02; O 1.51 -2.08 -1.65; O -0.92 -1.36 2.87; O -0.51 -0.69 -3.25", "imaginary_wavenumber_cm⁻¹": 93}, "end": {"metals_about_the_emptied_site": "In3"}, "end_over_the_start_eV": {"r²SCAN": -0.66, "HSE06": -0.68, "DD-PBE0": -0.68, "HISS": -0.77, "HSE06, relaxed": -0.67}, "barrier_eV": {"r²SCAN": 0.26, "HSE06": 0.28, "DD-PBE0": 0.28, "HISS": 0.31, "HSE06, relaxed": 0.27}, "barrier's_range_across_methods": {"eV": 0.05, "percent_of_their_mean": 19}, "zero-point_change_eV": 0.0, "other_saddles_that_slow_it": [{"over_r²SCAN's_highest_eV": {"r²SCAN": -0.1, "HSE06": -0.16, "DD-PBE0": -0.16, "HISS": -0.24}, "imaginary_wavenumber_cm⁻¹": 107, "zero-point_change_eV": 0.01, "prefactor_THz": {"100 °C": 2.6, "250 °C": 2.8, "400 °C": 2.9}}], "rates": {"100 °C": {"prefactor_THz": 10.0, "log10_of_the_rate_per_second": {"r²SCAN": 9.4, "HSE06": 9.3, "DD-PBE0": 9.3, "HISS": 8.8, "HSE06, relaxed": 9.4}, "range_in_decades": 0.7}, "250 °C": {"prefactor_THz": 11.0, "log10_of_the_rate_per_second": {"r²SCAN": 10.4, "HSE06": 10.3, "DD-PBE0": 10.3, "HISS": 10.0, "HSE06, relaxed": 10.4}, "range_in_decades": 0.4}, "400 °C": {"prefactor_THz": 11.0, "log10_of_the_rate_per_second": {"r²SCAN": 10.9, "HSE06": 10.9, "DD-PBE0": 10.9, "HISS": 10.7, "HSE06, relaxed": 11.0}, "range_in_decades": 0.3}}, "notes": ["Its rates count the other saddle given too, while the barrier and the prefactor beside them are those of r²SCAN's highest alone. A height over it is from single points at both saddles, as the search left them, with spin tested only at a narrow gap. Relaxed HSE06 takes HSE06's."]}, {"hop": "the vacancy moves", "saddles_on_the_way": 3, "at_the_highest": "a rearrangement on the way", "film's_change": {"furthest_move": "O by 1.81 Å", "move_over_0.5_Å": "6 O and 2 In", "bonds_broken": "7 In–O", "bonds_made": "5 In–O"}, "saddle": {"its_unstable_mode_moves_most": "O", "moving_O's_metals": "In at 2.09 Å (5 O), In at 2.20 Å (6 O)", "atoms_within_3.5_Å_of_the_moving_O_xyz": "O 0.00 0.00 0.00; In 1.84 -0.86 -0.50; In -0.89 0.19 -2.00; In -2.40 -1.26 0.37; O 0.99 -0.52 -2.56; In 1.51 2.37 0.36; O -0.53 2.64 1.08; O -1.93 -1.66 -1.68; O 2.66 1.10 -1.10; O -2.56 1.21 -1.25; O -2.21 -0.28 2.28; In -1.08 1.33 2.86; O 0.50 -3.34 0.47; O 2.71 -1.54 1.38", "imaginary_wavenumber_cm⁻¹": 117}, "end": {"metals_about_the_emptied_site": "In3"}, "end_over_the_start_eV": {"r²SCAN": 0.37, "HSE06": 0.39, "DD-PBE0": 0.39, "HISS": 0.4}, "barrier_eV": {"r²SCAN": 0.57, "HSE06": 0.69, "DD-PBE0": 0.68, "HISS": 0.8, "HSE06, relaxed": 0.69}, "barrier's_range_across_methods": {"eV": 0.22, "percent_of_their_mean": 32}, "zero-point_change_eV": -0.04, "rates": {"100 °C": {"prefactor_THz": 140.0, "log10_of_the_rate_per_second": {"r²SCAN": 6.4, "HSE06": 4.8, "DD-PBE0": 4.9, "HISS": 3.4, "HSE06, relaxed": 4.9}, "range_in_decades": 3.0}, "250 °C": {"prefactor_THz": 130.0, "log10_of_the_rate_per_second": {"r²SCAN": 8.6, "HSE06": 7.5, "DD-PBE0": 7.5, "HISS": 6.4, "HSE06, relaxed": 7.5}, "range_in_decades": 2.1}, "400 °C": {"prefactor_THz": 120.0, "log10_of_the_rate_per_second": {"r²SCAN": 9.8, "HSE06": 8.9, "DD-PBE0": 9.0, "HISS": 8.1, "HSE06, relaxed": 9.0}, "range_in_decades": 1.7}}, "notes": ["At the end, relaxing in HSE06 led to another structure, with a move of 0.5 Å, so that has no value."]}]}, {"charge": "0", "start": {"vacant_O_site_in_the_perfect_film": {"its_metals_(and_how_many_O_each_has)": "In at 2.11 Å (6 O), In at 2.21 Å (5 O), In at 2.21 Å (6 O), In at 2.36 Å (6 O)", "Bader_charge_e": -1.29, "electron's_potential_energy_over_the_mean_at_O_eV": -0.01}, "trapped_electrons": {"of_the_highest_filled_level": "In with 3 O has 33% (and gains 0.94 e), In with 5 O has 7% (and gains 0.19 e)", "closest_of_those_metals": "In–In at 2.91 Å, against 3.18 in the perfect film"}}, "search": "14 relaxations at neighbouring places, 17 NEBs and 14 saddles", "ionising": "It can give electrons to the conduction band. In r²SCAN the lowest such way found has its top 0.69 eV over the start. That is only an upper bound, and has no rate, since the band lies well over its true edge at this k-point. That way is lower than any hop that was found at this charge, so in r²SCAN it would probably ionise first.", "hops": [{"hop": "the vacancy moves", "saddles_on_the_way": 1, "film's_change": {"furthest_move": "O by 2.73 Å", "move_over_0.5_Å": "6 O and 2 In", "bonds_broken": "7 In–O and 1 Hf–O", "bonds_made": "5 In–O and 1 Hf–O"}, "saddle": {"its_unstable_mode_moves_most": "O", "moving_O's_metals": "In at 2.16 Å (6 O), In at 2.16 Å (5 O), In at 2.29 Å (6 O), In at 2.31 Å (5 O)", "atoms_within_3.5_Å_of_the_moving_O_xyz": "O 0.00 0.00 0.00; In -1.93 0.29 -0.91; In -0.03 -2.12 0.38; In 0.71 2.05 0.74; In 1.90 -0.23 -1.29; O -0.83 2.49 -0.77; O -2.24 -1.78 0.10; O 2.60 1.21 0.03; O 2.06 -2.00 0.03; O -0.51 -2.80 -1.59; O -0.87 2.48 2.04", "imaginary_wavenumber_cm⁻¹": 101}, "end": {"trapped_electrons": {"of_the_highest_filled_level": "In with 4 O has 20% (and gains 0.64 e), In with 5 O has 10% (and gains 0.34 e), In with 5 O has 7% (and gains 0.24 e)", "closest_of_those_metals": "In–In at 3.11 Å, against 3.51 in the perfect film"}, "metals_about_the_emptied_site": "In3"}, "end_over_the_start_eV": {"r²SCAN": 0.63, "HSE06": 0.62, "DD-PBE0": 0.63, "HISS": 0.72}, "barrier_eV": {"r²SCAN": 1.36, "HSE06": 1.54, "DD-PBE0": 1.6, "HISS": 2.02}, "barrier's_range_across_methods": {"eV": 0.67, "percent_of_their_mean": 41}, "zero-point_change_eV": -0.03, "rates": {"100 °C": {"prefactor_THz": 19.0, "log10_of_the_rate_per_second": {"DD-PBE0": -8.3}}, "250 °C": {"prefactor_THz": 17.0, "log10_of_the_rate_per_second": {"DD-PBE0": -2.2}}, "400 °C": {"prefactor_THz": 17.0, "log10_of_the_rate_per_second": {"DD-PBE0": 1.2}}}, "notes": ["At the saddle, in relaxed HSE06, the electrons lie in the conduction band, so there is no value.", "At the saddle, in r²SCAN, HSE06 and HISS, the highest filled level lies over the conduction edge or within 0.3 eV of it, so in a larger cell the band may take its electrons.", "At the saddle, the program warns of gap_may_close in relaxed HSE06.", "At the end, relaxing in HSE06 led to another structure, with a move of 0.5 Å, so that has no value."]}], "notes": ["The search went on past any minimum in which its electrons stayed on the same two metals, or in the same lone pair of a Sn, Sb or Ge, and counted that as its own site.", "At the start, relaxing in HSE06 led to another structure, with a move of 0.6 Å, so that has no value."]}], "note_on_the_runs": "A run of rough relaxations has up to four, with the time of all and the steps of the longest.", "run_times": ["rough r²SCAN relaxations of a search, in our DFT code, 8 runs (154 atoms): 80 to 1,981 s each on 4 vCPUs (AMD EPYC, Intel Xeon).", "rough r²SCAN bands, with their saddles and descents, in our DFT code, 62 runs (154 atoms): 146 to 7,814 s each on 4 vCPUs (AMD EPYC, Intel Xeon).", "r²SCAN saddle search and single point, in our DFT code, 5 runs (154 atoms): 315 to 831 s each on 8 vCPUs (AMD EPYC, Intel Xeon).", "single points in HSE06, DD-PBE0, HISS, with the search for lower states, in our DFT code, 8 runs (154 atoms): 41 to 131 s each on one H100.", "HSE06 saddle search and single point, in our DFT code, 4 runs (154 atoms): 30 to 33 s each on one H100.", "r²SCAN relaxation and single point, in our DFT code, 4 runs (154 atoms): 267 to 695 s each on 8 vCPUs (AMD EPYC, AMD EPYC 9755, Intel Xeon).", "HSE06 relaxation and single point, in our DFT code, 4 runs (154 atoms): 22 to 24 s each on one H100.", "the whole cell's rough r²SCAN force constants, by finite differences, in our DFT code, 7 runs (154 atoms): 163 to 186 s each on one H100.", "single points in r²SCAN, HSE06, DD-PBE0, HISS, with the search for lower states, in our DFT code, 2 runs (154 atoms): 46 to 74 s each on one H100."]}